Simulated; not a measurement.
{"material": "amorphous Ge₂₁Si₉Se₄₅.₅Te₂₄.₅", "family": "chalcogenide glasses", "design": {"Ge": 21, "As": 0, "Sb": 0, "Si": 9, "Ga": 0, "chalcogens": {"Se": 65, "Te": 35}}, "nominal_atomic_percent": {"Ge": 21, "Si": 9, "Se": 45.5, "Te": 24.5}, "method": "One small cell of this glass, which a learned potential quenched from the melt. r²SCAN-D3 in the DFT code relaxed the atoms without spin, in a cell whose volume the potential had set, and HSE06 was run on the result. A gap lies between a cell's highest filled and lowest empty levels at Γ. The gap without tail states leaves about four orbitals per hundred atoms out of each band. The formation energy is from the elements' crystals, with no correction. The quench is many orders of magnitude faster than any real melt's, and the glass has no hydrogen or pores, so a deposited film may be denser or lighter. This composition may crystallise or unmix when it is really melted. In tests r²SCAN-D3 lowered the potential's resting cells by 20 to 75 meV/atom, so the potential's structures are approximate.", "check_against_measurements": "None of these values has been checked against measurements.", "atoms_in_the_cell": {"Ge": 17, "Se": 36, "Si": 7, "Te": 19}, "shows_crystalline_order": false, "formation_energy_ev_per_atom": -0.16, "r2scan_gap_ev": 0.73, "r2scan_gap_without_tail_states_ev": 1.375, "hse06_gap_ev": 1.123, "hse06_gap_without_tail_states_ev": 1.821, "relaxation": {"converged": true, "steps": 16, "energy_change_ev": -2.24, "largest_force_left_ev_per_angstrom": 0.051}, "structure_from_the_learned_potential": {"cubic_cell_side_angstrom": 13.781, "positions_angstrom": {"Ge": [[8.676, 6.39, 2.897], [11.382, 6.137, 0.717], [6.137, 1.385, 8.131], [7.046, 13.156, 3.24], [6.496, 12.919, 9.989], [5.703, 5.413, 3.63], [2.854, 4.336, 4.293], [1.183, 11.661, 9.934], [9.971, 6.166, 8.97], [0.592, 6.102, 1.371], [7.389, 10.477, 7.435], [8.21, 10.136, 11.4], [8.122, 7.88, 9.225], [10.917, 3.552, 7.521], [0.212, 12.479, 13.575], [12.751, 11.252, 7.739], [4.135, 4.172, 9.737]], "Se": [[2.243, 9.839, 3.169], [10.902, 5.936, 6.622], [12.395, 9.244, 6.44], [6.709, 8.309, 11.126], [5.127, 0.412, 6.216], [6.308, 3.589, 7.29], [5.477, 11.282, 8.578], [12.73, 10.831, 10.088], [10.88, 12.718, 7.347], [9.544, 8.595, 3.362], [2.637, 3.227, 6.383], [12.682, 7.647, 2.044], [4.84, 0.883, 10.04], [7.152, 12.157, 12.118], [9.749, 2.216, 5.927], [12.008, 7.129, 9.819], [7.724, 5.417, 4.861], [0.458, 10.065, 13.542], [5.722, 9.093, 3.846], [1.111, 12.284, 7.629], [4.093, 6.406, 8.728], [13.383, 1.419, 5.75], [13.174, 5.085, 13.342], [3.79, 6.473, 4.534], [4.323, 10.301, 0.374], [4.581, 12.674, 3.355], [9.752, 3.863, 9.562], [2.641, 7.073, 0.65], [9.237, 10.216, 9.109], [0.854, 6.411, 7.128], [10.266, 4.719, 2.239], [1.676, 4.188, 10.163], [7.735, 11.361, 1.721], [8.132, 0.284, 8.72], [8.115, 11.539, 5.341], [4.92, 3.059, 3.573]], "Si": [[11.293, 0.524, 5.735], [4.369, 10.546, 2.652], [1.895, 6.202, 9.169], [12.587, 7.278, 7.632], [4.766, 2.614, 5.896], [7.78, 10.058, 3.569], [2.31, 9.349, 0.943]], "Te": [[9.603, 6.894, 12.777], [6.838, 8.016, 6.989], [3.004, 9.826, 10.274], [5.102, 0.852, 13.621], [7.405, 1.725, 1.038], [11.446, 1.784, 13.348], [5.237, 4.799, 12.123], [13.152, 11.88, 3.496], [3.624, 3.176, 13.573], [0.743, 3.989, 2.914], [8.88, 2.317, 12.525], [6.577, 6.246, 1.35], [1.179, 7.888, 10.91], [11.389, 12.813, 13.245], [13.2, 2.489, 8.066], [0.949, 13.589, 2.027], [1.592, 13.582, 11.644], [10.865, 13.409, 3.425], [10.196, 9.571, 12.988]]}}, "structure_relaxed_by_dft": {"cubic_cell_side_angstrom": 13.781, "positions_angstrom": {"Ge": [[8.538, 6.542, 3.096], [11.388, 6.302, 1.177], [6.373, 1.443, 8.241], [6.52, 13.262, 3.228], [6.88, 13.06, 10.141], [5.537, 5.481, 3.288], [2.72, 4.206, 4.322], [1.511, 11.292, 9.557], [9.839, 6.218, 9.02], [0.642, 6.184, 1.419], [7.826, 10.9, 7.544], [8.637, 10.213, 11.709], [8.148, 8.104, 9.314], [10.85, 3.517, 7.332], [0.404, 12.38, 13.038], [12.837, 11.157, 7.624], [3.284, 3.539, 9.565]], "Se": [[1.986, 9.733, 3.155], [10.565, 6.047, 6.645], [11.778, 9.289, 6.477], [7.047, 8.433, 11.448], [5.179, 0.37, 6.474], [6.278, 3.63, 7.352], [5.789, 11.399, 8.93], [13.052, 10.539, 9.898], [11.139, 12.824, 7.512], [9.309, 8.761, 3.578], [2.587, 2.977, 6.35], [12.893, 7.788, 2.304], [5.477, 1.182, 10.425], [7.819, 12.391, 12.193], [9.715, 2.045, 5.805], [11.978, 7.02, 9.771], [7.374, 5.476, 4.824], [0.429, 9.994, 13.38], [5.52, 9.037, 3.859], [1.28, 11.825, 7.197], [3.789, 5.792, 8.549], [13.318, 1.293, 5.304], [12.964, 5.213, 13.557], [3.594, 6.36, 4.486], [4.202, 10.379, 0.488], [4.141, 12.592, 3.624], [9.538, 3.864, 9.325], [2.638, 7.127, 0.602], [9.694, 9.943, 9.608], [0.712, 6.774, 6.972], [10.368, 5.034, 2.89], [0.788, 4.176, 9.948], [7.324, 11.442, 1.639], [8.439, 0.375, 8.667], [7.722, 11.822, 5.039], [4.812, 3.008, 3.648]], "Si": [[11.309, 0.349, 5.606], [4.121, 10.538, 2.792], [1.612, 6.078, 9.011], [12.4, 7.355, 7.554], [4.786, 2.539, 5.98], [7.48, 10.184, 3.485], [2.213, 9.377, 0.905]], "Te": [[9.517, 7.099, 13.32], [6.859, 8.346, 7.168], [3.226, 9.4, 10.115], [5.679, 0.951, 0.177], [7.861, 2.116, 1.329], [11.69, 1.394, 0.042], [4.364, 4.645, 11.795], [13.274, 12.002, 3.073], [3.766, 2.954, 0.071], [0.749, 3.93, 2.732], [9.473, 2.68, 12.926], [6.997, 6.372, 1.018], [1.324, 7.641, 10.926], [11.578, 12.685, 12.498], [13.312, 2.725, 7.515], [0.942, 13.694, 1.43], [1.914, 13.346, 11.157], [10.732, 12.936, 3.45], [10.482, 9.888, 13.512]]}}, "run_times": ["a learned potential's quench at 0.5 K/ps in LAMMPS, 4 melts to a run, 4 runs (400 atoms): 3,956 to 8,664 s each on 4 vCPUs (AMD EPYC, Intel Xeon).", "a learned potential's quench of 6 small cells in LAMMPS (81 atoms): 229 s on 4 vCPUs (AMD EPYC).", "r²SCAN-D3 relaxation, 6 runs (79 to 82 atoms): 470 to 723 s each on 16 vCPUs (Intel Xeon).", "r²SCAN-D3 single point, 6 runs (79 to 82 atoms): 11 to 31 s each on 16 vCPUs (AMD EPYC, Intel Xeon).", "HSE06 single point, 6 runs (79 to 82 atoms): 32 to 91 s each on 16 vCPUs (AMD EPYC, Intel Xeon)."]}